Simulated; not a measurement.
{"formula": "RbAtBr2", "space_group": "R-3m", "property": "orbital make-up of the electronic states", "method": {"name": "r²SCAN+rVV10, with Löwdin's projections of the states", "program": "our DFT code", "known_error": "In our tests on 61 crystals, our DFT code and VASP agreed within 0.05 eV on a centre and 1 point on a share nine times in ten, but another choice of orbitals often changes a share by 10 to 60% of itself, and typically moves a centre by 0.1 eV, or by 0.3 for an early metal's d and 0.7 for a metal's p."}, "notes": ["Our DFT code projects the states on free atoms' orbitals, made orthogonal by Löwdin's method, and our own script averages over energy, so counts and shares are approximate.", "A shell's centre is the mean energy of the middle 80% of its filled states, over all its element's atoms, and its marks are the means around their 10% and 90% points. Its count includes its share of the bonds, so a formally empty shell has one too.", "Energies are from the valence-band top, and states are counted down to −17 eV. A shell may have gaps between its marks, so its centre is a mean and needn't be a level. Weight in a distant band can pull a mark far out, and the centre too.", "The shares of the highest filled and the lowest empty state are means over any states that are degenerate with them. Those within 0.3 eV can differ, since a flatter band nearby can outweigh that state.", "The rest of the states lies in shells that aren't named, such as most elements' outer s, or in no orbital, as between the atoms. Most metals' empty p shells aren't projected on, so their neighbours' counts and shares take in part of that weight.", "These states are calculated without spin–orbit coupling, which would split At 6p, Br 4p and Rb 4p.", "The remaining notes are on the crystal's structure and ground state.", "Nearly all the compounds of At from which the hull is built are copies of like elements' compounds, so a missing competing phase is likelier than usual.", "Spin–orbit coupling, left out unless a result names it, is strong in At. In our r²SCAN tests it raised four astatides' formation energies by 0.2 eV per At atom, lowered KAtF₄'s by as much, and narrowed the astatides' gaps by up to 0.9 eV.", "The gap of a halide in r²SCAN+rVV10 is typically 25 to 35% too narrow, by our tests.", "With spin–orbit coupling a gap in r²SCAN+rVV10 is usually too narrow, so it needn't be nearer the real one than the gap without."], "structure": {"cell": {"a": 5.377, "c": 25.15}, "sites": [["Rb", "3a", 0, 0, 0], ["At", "3b", 0, 0, 0.5], ["Br", "6c", 0, 0, 0.3891]], "relaxed_in": "r²SCAN+rVV10", "starting_structure": "a guess, made by putting other elements into another crystal's structure, with its cell estimated from like compounds, by learned potentials and a fit to DFT's volumes"}, "values": {"filled_shells": {"Rb 4p": {"electrons_per_atom": 6.0, "centre_eV": -9.92, "lower_mark_eV": -10.0, "upper_mark_eV": -9.9}, "At 6p": {"electrons_per_atom": 4.8, "centre_eV": -1.15, "lower_mark_eV": -4.1, "upper_mark_eV": -0.1}, "Br 4p": {"electrons_per_atom": 5.5, "centre_eV": -2.02, "lower_mark_eV": -3.5, "upper_mark_eV": -1.0}}, "shares_within_0.3_eV_of_the_valence_band_top_percent": {"At 6p": 75, "Br 4p": 24, "the rest": 1}, "shares_within_0.3_eV_of_the_conduction_band_bottom_percent": {"At 6p": 51, "Br 4p": 32, "the rest": 16}, "shares_of_the_highest_filled_state_percent": {"At 6p": 74, "Br 4p": 26}, "shares_of_the_lowest_empty_state_percent": {"At 6p": 49, "Br 4p": 27, "the rest": 24}}, "ground_state": {"method": "r²SCAN+rVV10", "program": "our DFT code", "energy_above_hull_meV_per_atom": 63, "magnetic_order": "none"}, "notes_on_the_results": {"notes": ["The highest energy at which Rb 4p holds most of the states is −9.82 eV, and the next band begins 5.50 eV above that."]}, "run_times": {"this_property": ["Our DFT code, r²SCAN+rVV10 single point with density of states (4 atoms, 6×6×6 k-mesh, 12×12×12 k-mesh for the density of states): 9 s on 16 vCPUs (Intel Xeon)."]}}